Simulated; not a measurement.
{"property": "how strain changes a point defect's energies", "host": "4H-SiC", "formula": "SiC", "defect": "vanadium on a site of Si paired with an interstitial C", "symbol": "V_Si–C_i", "method": "Plane-wave PAW DFT, in a supercell of 400 sites with one k-point at Γ, Gaussian smearing of 0.01 eV and no symmetry, at 0 K and without vibrations, dispersion or spin–orbit coupling. Each charge starts from its own lowest site, structure and spin, which a search of many sites, rebonded shapes and random moves had found in r²SCAN and HSE06, without strain and with an older build. HSE06 relaxed the atoms to 0.005 eV/Å without strain, and to 0.01 at each strain of the series. DD-r²SCAN and r²SCAN each moved the atoms again, without strain. Each method has its own lattice and elastic constants, and its cutoff's middle is 390 eV in HSE06, 450 eV in DD-r²SCAN and 450 eV in r²SCAN. DD-r²SCAN is a dielectric-dependent global hybrid on r²SCAN, whose 15.1% of exact exchange is the inverse of r²SCAN's optical permittivity. G₀W₀ gives only the slope of the host's gap, on r²SCAN's orbitals and lattice and among 6×6×2 k-points. Each relaxed cell was searched for lower electronic states, with an open shell's net spin held. A strained one starts from the unstrained structure and magnetic order, so another form may come lower under strain. Dipoles come from the stress less the perfect supercell's, averaged over the defect's own symmetry. Charged formation energies have Kumagai and Oba's correction, with r²SCAN's static permittivity and its slope in the strain. Their dipoles take the band edge's own slope, in place of the program's estimated offset.", "known_error": "Against measurements, and as a share of their mean size, HSE06 missed the volumes of 12 dopants in Si, Ge, GaAs and diamond by 20% on average, the pressure shifts of 16 levels in Si, Ge, GaAs and InP by 19%, and the traceless dipoles of 6 defects in Si and diamond by 26%, with every clear sign right. Most of those levels' shifts are largely the band's own. No other host was checked, and so no oxide or nitride.", "definitions": "Strain and stress are positive in tension. The conventional cell's a lies along x and its b in the plane of x and y, and tensors are listed as xx, yy, zz, yz, xz and xy. The elastic dipole is minus the formation energy's slope in the strain, with the atoms' chemical potentials fixed. The relaxation volume is that energy's slope in the pressure, where 1 Å³ is 6.24 meV/GPa. It's the crystal's change of volume at a fixed number of sites. An atom's listed neighbours are only its nearest, and may leave out bonds that are over about a tenth longer. A charged defect's values depend on where its electrons go, and have the Fermi level tied to the valence band's top unless they name the conduction band. Where a strain splits either edge, dipoles and slopes take its mean, while the series takes the highest valence state and the lowest conduction one. Under biaxial strain the crystal is a film on the named plane with a free face, and under uniaxial stress a bar along the named direction with free sides, both by linear elasticity. Slopes are for the printed orientation under each equivalent plane or direction. The series takes at each sign the one that lowers the energy most, as if the defect could turn. Each charge is oriented and turned by itself, so the difference of two charges' printed slopes needn't be a level's. The values hold only for the printed form and its copies under the host's symmetry. Any form on an unlike site or along an unlike bond (basal instead of along c, or the reverse) wasn't strained, though it can lie close in energy and have slopes of the other sign.", "notes": ["At the charge +1: Another spin lay close in the search, so the spin is uncertain.", "By the search it can also take the charge +2 and +3, at which it wasn't strained."], "host_crystal": {"space_group": "P6_3mc", "a_b_c_Å": {"HSE06": [3.073, 3.073, 10.056], "DD-r²SCAN": [3.069, 3.069, 10.048], "r²SCAN": [3.078, 3.078, 10.077]}, "volume_per_atom_Å3": {"HSE06": 10.28, "DD-r²SCAN": 10.25, "r²SCAN": 10.33}, "bulk_modulus_GPa": {"HSE06": 233, "DD-r²SCAN": 235, "r²SCAN": 227}, "elastic_constants_in_HSE06_GPa": {"C11": 528, "C12": 115, "C13": 58, "C33": 577, "C44": 171, "C66": 207}, "band_gap_eV": {"HSE06": 3.15, "DD-r²SCAN": 3.51, "r²SCAN": 2.61}, "gap_under_pressure_meV_per_GPa": {"HSE06": 2.4, "DD-r²SCAN": 3.0, "r²SCAN": 2.2, "G₀W₀": 4.4}, "dipole_to_add_per_unit_charge_for_the_conduction_band_in_HSE06_eV": [-2.6, -2.6, 6.7, 0.0, 0.0, 0.0]}, "states": [{"charge": 1, "net_spin_μB": 2, "structure_in_HSE06": {"point_group_within_0.04_Å": "3m", "in_words": "One V has 1 C at 1.74 Å, 3 C at 1.97 Å and 1 C at 2.24 Å, and lies 0.84 Å from a site of Si, which in the perfect crystal has 4 neighbours at a mean 1.88 Å. One C lies between the sites, with 1 C at 1.31 Å and 1 V at 1.74 Å. The host's other largest moves are C by 0.33 Å. The largest moments, in μB, are 0.93 on V, 0.30 on C and 0.10 on C.", "nearest_atoms_Å": ["V 0.00 0.00 -0.87", "C 0.00 0.00 0.87", "C 0.00 0.00 2.19", "C 1.70 -0.98 -0.76", "C -1.70 -0.98 -0.76", "C 0.00 1.97 -0.76", "C 0.00 0.00 -3.11"]}, "Bader_charges_and_volumes_in_HSE06": "V +1.56 e and 7.8 Å³; C -0.47 e and 10.0 Å³; the perfect host's C -2.87 e and 16.3 Å³; the perfect host's Si +2.87 e and 4.3 Å³", "elastic_dipole_eV": {"HSE06": [17.1, 17.1, 19.5, 0.0, 0.0, 0.0], "DD-r²SCAN": [17.5, 17.5, 20.2, 0.0, 0.0, 0.0], "r²SCAN": [16.9, 16.9, 20.3, 0.0, 0.0, 0.0]}, "relaxation_volume_Å3": {"HSE06": 12.4, "DD-r²SCAN": 12.6, "r²SCAN": 12.8}, "relaxation_volume_with_the_Fermi_level_at_the_conduction_band_Å3": {"HSE06": 12.7, "DD-r²SCAN": 13.1, "r²SCAN": 13.1}, "slopes_of_the_formation_energy": {"meV_per_%_of_biaxial_strain": {"(0 0 1)": {"HSE06": -304, "DD-r²SCAN": -314, "r²SCAN": -302}}, "meV_per_%_of_strain_under_uniaxial_stress": {"[1 0 0], [1 1 0], [0 1 0]": {"HSE06": -120, "DD-r²SCAN": -125, "r²SCAN": -121}}}}, {"charge": 0, "net_spin_μB": 1, "structure_in_HSE06": {"point_group_within_0.04_Å": "m", "in_words": "One V has 5 C at 1.87 to 2.03 Å, and lies 0.19 Å from a site of Si, which in the perfect crystal has 4 neighbours at a mean 1.88 Å. One C has 1 C at 1.34 Å, 2 Si at 1.85 Å and 1 V at 2.03 Å, and lies 0.55 Å from a site of C, which in the perfect crystal has 4 neighbours at a mean 1.88 Å. One C lies between the sites, with 1 C at 1.34 Å, 1 Si at 1.75 Å and 1 V at 1.87 Å. The host's other largest moves are Si by 0.39 Å. The largest moments, in μB, are 0.70 on V.", "nearest_atoms_Å": ["V -0.06 -0.04 -1.22", "C -0.54 -0.31 0.74", "C 0.60 0.35 0.48", "Si 1.79 1.03 1.56", "Si -1.77 0.83 1.50", "Si -0.17 -1.95 1.50", "C 1.59 -1.00 -1.71", "C -0.07 1.87 -1.71", "C -1.75 -1.01 -1.71"]}, "Bader_charges_and_volumes_in_HSE06": "V +1.61 e and 8.2 Å³; C -1.55 e and 11.7 Å³; C -1.03 e and 10.3 Å³", "elastic_dipole_eV": {"HSE06": [29.8, 20.6, 9.1, 1.5, 2.6, 7.9], "DD-r²SCAN": [30.7, 21.3, 9.1, 1.5, 2.6, 8.2], "r²SCAN": [30.2, 20.7, 8.6, 1.5, 2.6, 8.2]}, "relaxation_volume_Å3": {"HSE06": 13.6, "DD-r²SCAN": 13.8, "r²SCAN": 14.0}, "slopes_of_the_formation_energy": {"meV_per_%_of_biaxial_strain": {"(0 0 1)": {"HSE06": -486, "DD-r²SCAN": -503, "r²SCAN": -494}}, "meV_per_%_of_strain_under_uniaxial_stress": {"[1 0 0], [1 1 0]": {"HSE06": -247, "DD-r²SCAN": -258, "r²SCAN": -255}, "[0 1 0]": {"HSE06": -82, "DD-r²SCAN": -87, "r²SCAN": -83}}}}, {"charge": -1, "net_spin_μB": 0, "structure_in_HSE06": {"point_group_within_0.1_Å": "3m", "in_words": "One V has 1 C at 1.61 Å and 3 C at 2.01 Å, and lies 0.64 Å from a site of Si, which in the perfect crystal has 4 neighbours at a mean 1.88 Å. One C lies between the sites, with 1 C at 1.39 Å and 1 V at 1.61 Å. The host's other largest moves are C by 0.47 Å.", "nearest_atoms_Å": ["C 0.00 0.00 0.81", "V 0.00 0.00 -0.81", "C 0.00 0.00 2.19", "C 0.00 -2.00 -0.95", "C 1.73 1.00 -0.95", "C -1.73 1.00 -0.95"]}, "Bader_charges_and_volumes_in_HSE06": "V +1.49 e and 8.0 Å³; C -0.71 e and 10.6 Å³", "elastic_dipole_eV": {"HSE06": [11.4, 11.4, 36.5, 0.0, 0.0, 0.0], "DD-r²SCAN": [11.8, 11.8, 37.4, 0.0, 0.0, 0.0], "r²SCAN": [11.2, 11.2, 36.6, 0.0, 0.0, 0.0]}, "relaxation_volume_Å3": {"HSE06": 13.7, "DD-r²SCAN": 13.9, "r²SCAN": 14.0}, "relaxation_volume_with_the_Fermi_level_at_the_conduction_band_Å3": {"HSE06": 13.3, "DD-r²SCAN": 13.4, "r²SCAN": 13.6}, "slopes_of_the_formation_energy": {"meV_per_%_of_biaxial_strain": {"(0 0 1)": {"HSE06": -156, "DD-r²SCAN": -168, "r²SCAN": -159}}, "meV_per_%_of_strain_under_uniaxial_stress": {"[1 0 0], [1 1 0], [0 1 0]": {"HSE06": -62, "DD-r²SCAN": -67, "r²SCAN": -64}}}}], "levels": [{"transition": "(+1/0)", "above_the_valence_band_eV": {"HSE06": 1.27, "DD-r²SCAN": 1.41, "r²SCAN": 0.91}, "growth_of_its_distance_from_the_valence_band_meV_per_GPa": {"HSE06": 8, "DD-r²SCAN": 8, "r²SCAN": 7}, "growth_of_its_distance_from_the_conduction_band_meV_per_GPa": {"HSE06": -5, "DD-r²SCAN": -5, "r²SCAN": -5}}, {"transition": "(0/-1)", "above_the_valence_band_eV": {"HSE06": 2.02, "DD-r²SCAN": 2.2, "r²SCAN": 1.68}, "growth_of_its_distance_from_the_valence_band_meV_per_GPa": {"HSE06": 1, "DD-r²SCAN": 0, "r²SCAN": 0}, "growth_of_its_distance_from_the_conduction_band_meV_per_GPa": {"HSE06": 2, "DD-r²SCAN": 3, "r²SCAN": 2}}], "agreement_of_the_methods": "Each of the defect's volumes and slopes has 3 methods. Of the 14 that aren't close to zero, they agree on every sign, and their range is a median 4% of the largest size. They agree on the order of the charges' volumes.", "series_in_HSE06": {"hydrostatic_pressure": {"volume_change_%": [-1.5, 0.0, 1.5], "pressure_GPa": [3.6, 0.0, -3.38], "band_gap_eV": [3.154, 3.146, 3.137], "charge_+1": {"change_in_formation_energy_meV": [273, 0, -265], "the_same_at_the_conduction_band_meV": [281, 0, -274], "mean_distance_from_V_to_its_1_nearest_C_Å": [1.737, 1.742, 1.748], "mean_distance_from_C_to_its_1_nearest_C_Å": [1.313, 1.315, 1.316]}, "charge_0": {"change_in_formation_energy_meV": [300, 0, -293], "mean_distance_from_V_to_its_5_nearest_C_Å": [1.961, 1.97, 1.978], "mean_distance_from_C_to_its_1_nearest_C_Å": [1.341, 1.342, 1.343]}, "charge_-1": {"change_in_formation_energy_meV": [302, 0, -295], "mean_distance_from_V_to_its_1_nearest_C_Å": [1.609, 1.611, 1.613], "mean_distance_from_C_to_its_1_nearest_C_Å": [1.382, 1.385, 1.388]}, "(+1/0)_above_the_valence_band_eV": [1.298, 1.271, 1.244], "(0/-1)_above_the_valence_band_eV": [2.018, 2.016, 2.014]}, "biaxial_strain_on_(0 0 1)": {"strain_%": [-2.0, -1.0, 0.0, 1.0, 2.0], "stress_GPa": [-13.71, -6.58, 0.0, 6.06, 11.62], "volume_change_per_unit_strain": 1.8, "band_gap_eV": [2.986, 3.073, 3.146, 3.145, 3.042], "rise_of_the_valence_top_beyond_its_mean_slope_meV": [14, 3, 0, 62, 158], "charge_+1": {"change_in_formation_energy_meV": [619, 307, 0, -243, -454], "the_same_at_the_conduction_band_meV": [459, 234, 0, -244, -558], "mean_distance_from_V_to_its_1_nearest_C_Å": [1.738, 1.739, 1.742, 1.746, 1.751], "mean_distance_from_C_to_its_1_nearest_C_Å": [1.317, 1.316, 1.315, 1.314, 1.312]}, "charge_0": {"change_in_formation_energy_meV": [977, 488, 0, -483, -960], "mean_distance_from_V_to_its_5_nearest_C_Å": [1.945, 1.957, 1.97, 1.982, 1.995], "mean_distance_from_C_to_its_1_nearest_C_Å": [1.337, 1.339, 1.342, 1.345, 1.347]}, "charge_-1": {"change_in_formation_energy_meV": [279, 148, 0, -221, -483], "mean_distance_from_V_to_its_1_nearest_C_Å": [1.612, 1.612, 1.611, 1.611, 1.611], "mean_distance_from_C_to_its_1_nearest_C_Å": [1.382, 1.384, 1.385, 1.386, 1.387]}, "(+1/0)_above_the_valence_band_eV": [1.63, 1.452, 1.271, 1.031, 0.766], "(0/-1)_above_the_valence_band_eV": [1.318, 1.676, 2.016, 2.278, 2.493], "notes": ["At -2%, the two levels of the charge 0 are in reverse order, so it isn't stable at any Fermi level there."]}, "uniaxial_stress_along_[1 0 0]_unless_another_is_named": {"strain_%": [-1.0, 0.0, 1.0], "stress_GPa": [-5.12, 0.0, 4.87], "volume_change_per_unit_strain": 0.71, "band_gap_eV": [3.04, 3.146, 3.068], "rise_of_the_valence_top_beyond_its_mean_slope_meV": [55, 0, 50], "charge_+1": {"change_in_formation_energy_meV": [170, 0, -75], "the_same_at_the_conduction_band_meV": [64, 0, -153], "mean_distance_from_V_to_its_1_nearest_C_Å": [1.741, 1.742, 1.744], "mean_distance_from_C_to_its_1_nearest_C_Å": [1.315, 1.315, 1.315]}, "charge_0": {"direction": ["[0 1 0]", null, "[1 0 0]"], "change_in_formation_energy_meV": [77, 0, -253], "mean_distance_from_V_to_its_5_nearest_C_Å": [1.964, 1.97, 1.974], "mean_distance_from_C_to_its_1_nearest_C_Å": [1.341, 1.342, 1.343]}, "charge_-1": {"change_in_formation_energy_meV": [1, 0, -116], "mean_distance_from_V_to_its_1_nearest_C_Å": [1.611, 1.611, 1.611], "mean_distance_from_C_to_its_1_nearest_C_Å": [1.384, 1.385, 1.385]}, "(+1/0)_above_the_valence_band_eV": [1.178, 1.271, 1.094], "(0/-1)_above_the_valence_band_eV": [1.94, 2.016, 2.153]}}, "run_times": ["HSE06 relaxation and search for lower states of the perfect supercell, in the DFT code (400 atoms): 36 s on one H200.", "HSE06 relaxation and search for lower states, in the DFT code, 3 runs (401 atoms): 39 to 50 s each on one H100.", "HSE06 relaxations and searches for lower states under strain of the perfect supercell, in the DFT code, 4 runs (400 atoms): 63 to 113 s each on one H200.", "HSE06 relaxations and searches for lower states under strain, in the DFT code, 3 runs (401 atoms): 242 to 285 s each on one H100.", "DD-r²SCAN relaxation and search for lower states of the perfect supercell, in the DFT code (400 atoms): 45 s on one H100.", "DD-r²SCAN relaxation and search for lower states, in the DFT code, 3 runs (401 atoms): 61 to 79 s each on one H100.", "r²SCAN relaxation and search for lower states of the perfect supercell, in the DFT code (400 atoms): 122 s on 16 vCPUs (AMD EPYC).", "r²SCAN relaxation and search for lower states, in the DFT code, 3 runs (401 atoms): 315 to 425 s each on 16 vCPUs (AMD EPYC 9755, Intel Xeon 6975P-C)."]}